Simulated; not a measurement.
{"formula": "ZnMn3Cr8S16", "space_group": "R3m", "property": "magnetic ground state among collinear orders", "method": {"name": "r²SCAN", "program": "dft", "known_error": "On insulators without a U in our tests, it told rightly whether a magnet has a net moment or is an antiferromagnet in 124 of 135, missed measured ordered moments by 0.4 μB on average, and gave an order to 9 of 22 that really have none. Its competing phases and elements may have used one too. Put on one zero, their energies agreed within 0.13 meV per atom in nine of ten, but about one magnetic run in fifty ended in another state."}, "notes": ["The moments are spins alone, and a site's is that within a sphere whose radius is about 0.4 of its atom's shortest bond.", "A label such as Mn1 counts that element's sites, in the structure's order."], "caution": "Some of these results are doubtful; see the notes after them.", "structure": {"cell": {"a": 7.123, "c": 34.903}, "sites": [["Zn", "3a", 0, 0, 0], ["Mn", "3a", 0, 0, 0.125], ["Mn", "3a", 0, 0, 0.4997], ["Mn", "3a", 0, 0, 0.6249], ["Cr", "3a", 0, 0, 0.3123], ["Cr", "3a", 0, 0, 0.8121], ["Cr", "9b", 0.167, 0.833, 0.8963], ["Cr", "9b", 0.1675, 0.8325, 0.3953], ["S", "3a", 0, 0, 0.1932], ["S", "3a", 0, 0, 0.4315], ["S", "3a", 0, 0, 0.6927], ["S", "3a", 0, 0, 0.9328], ["S", "9b", 0.1518, 0.8482, 0.2692], ["S", "9b", 0.1519, 0.8481, 0.7687], ["S", "9b", 0.1798, 0.8202, 0.0222], ["S", "9b", 0.1816, 0.8184, 0.5228]], "relaxed_in": "r²SCAN", "starting_structure": "a guess, made by putting other elements into another crystal's structure, and relaxing or resizing it with learned potentials"}, "values": {"magnetic_order": "ferrimagnetic", "kind_of_order_is_decided_in_this_method": false, "net_moment_μB_per_formula_unit": 19.0, "magnetisation_T": 0.43, "site_moments_μB": {"Mn1": -4.09, "Mn2": 4.13, "Mn3": -4.07, "Cr1": 2.72, "Cr2": 2.79, "Cr3": 2.76, "Cr4": 2.74, "S1": -0.07, "S2": -0.06, "S3": -0.06, "S4": -0.07, "S5": -0.07, "S6": -0.07, "S7": -0.07, "S8": -0.06}, "list_of_orders": [{"order": "spins opposed in none of the Cr1–Cr4 pairs at 3.55 Å, none of the Cr4–Mn3 pairs at 4.17 Å, none of the Cr2–Mn1 pairs at 4.19 Å and all of the Cr2–Mn2 pairs at 4.19 Å", "energy_meV_per_magnetic_atom": -3.3}, {"order": "spins opposed in all of the Cr1–Cr4 pairs at 3.55 Å, all of the Cr4–Mn3 pairs at 4.17 Å, none of the Cr2–Mn1 pairs at 4.19 Å and all of the Cr2–Mn2 pairs at 4.19 Å", "energy_meV_per_magnetic_atom": -3.1}, {"order": "the ground state's order (spins opposed in none of the Cr1–Cr4 pairs at 3.55 Å, all of the Cr4–Mn3 pairs at 4.17 Å, all of the Cr2–Mn1 pairs at 4.19 Å and none of the Cr2–Mn2 pairs at 4.19 Å)", "energy_meV_per_magnetic_atom": -2.8}, {"order": "parallel spins", "energy_meV_per_magnetic_atom": 0}, {"order": "Cr opposed to Mn (spins opposed in none of the Cr1–Cr4 pairs at 3.55 Å, all of the Cr4–Mn3 pairs at 4.17 Å, all of the Cr2–Mn1 pairs at 4.19 Å and all of the Cr2–Mn2 pairs at 4.19 Å)", "energy_meV_per_magnetic_atom": 0.6}]}, "ground_state": {"method": "r²SCAN", "program": "dft", "energy_above_hull_meV_per_atom": 1}, "notes_on_the_results": {"notes": ["By their coarse meshes of k-points, the list's energies can be several meV off.", "The magnetic order is undecided, since the lowest states are too close to rank with confidence. One of them has opposed spins and no net moment, and the values are for another. Spins are parallel out to 3.59 Å, and opposed in all of the Cr4–Mn3 pairs at 4.16 Å and in all of the Cr3–Mn3 pairs at 4.17 Å.", "No state is clearly lower than this one, of those found from 63 collinear starts. The list's distances and energies, per Mn or Cr atom, are from rougher runs with fewer k-points, on the structure relaxed from parallel spins. With the two compared states relaxed and with the full k-points, this state lies 4.1 meV per Mn or Cr atom below parallel spins. The order that is lowest in the list ends 0.3 meV per Mn or Cr atom above this one. The gap depends on the order: in r²SCAN and on the same k-points, another state, with opposed spins and no net moment, has a gap that is 0.24 eV wider. The list leaves out further states, from −2.3 up.", "Without a U, the gap in r²SCAN of a compound with moments on an open d shell can be several times too narrow."]}}